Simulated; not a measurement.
{"subject": "Diffusion of Al along the coincidence interface of Ir(111) with Si-terminated 3C-SiC(111)", "series": ["Solutes and the host's own atoms diffusing along the coincidence interface of Ir(111) with Si-terminated 3C-SiC(111), in which the moving element changes", "Diffusion of Al along interfaces of Ir (fcc), in which the liner or cap changes"], "method": "Plane-wave PAW r²SCAN, at a cutoff of 570 eV, with no spin–orbit coupling, zero-point energy, tunnelling or entropy. The periodic cell has 144 sites and one defect, 9.4 Å from its images. Its size is fixed, as are the atoms at its second interface, 13.2 Å away through the Ir and 10.3 Å on the other side. The perfect crystal's cell has 108 sites, and meshes that are about as dense. A learned potential proposed the defect's forms and the hops between them, some of several atoms at once, from 4.5 Å into the Ir, where heights are negative, to 1.0 Å beyond the interface. The guest wasn't tried on the sites of the SiC or inside that, where it may lie lower. An optimiser of ours then relaxed on r²SCAN's forces the forms that might be lowest, and the forms and saddles of the lowest routes, aiming at 0.03 eV/Å, on 6 k-points and with a Gaussian smearing of 0.25 eV. Those runs had no spin. Hops in which atoms pass from site to site in a ring round the cell were left out. Each relaxed hop was traced from end to end, in steps that move no atom by more than about 1 Å, so a short one may have no points but its ends and its top. No frequencies were calculated. Each energy is a single point on 31 k-points, with a search for lower electronic states, extrapolated from a smearing of 0.15 eV. There the program solves a few k-points and interpolates to the rest, and the search's trials take a coarser mesh. The other methods are such single points on r²SCAN's deciding structures, on 31 k-points, scaled to their own volume of Ir: PBEsol (390 eV, lengths × 0.9959) and RPBE (390 eV, lengths × 1.011). Lengths, charges and moments are r²SCAN's. A route is a chain of hops that carries Al on without end, at least partly along the named direction, and its migration barrier is its highest point over that defect's lowest form. A guest and its vacancy or extra atom travel together, within about half the cell's width, so routes on which they part are left out. Each activation energy counts from the lowest state in its own cell, so where the interface binds the mover it can have a higher one than the crystal and still carry more. An activation energy adds the cost of forming that defect from the lowest state of Al in the same cell, with the host's atoms taken from or given to the perfect crystal.", "known_errors": "In random cases without a gap, a second search, twice as hard and on another potential, changed the easiest direction's value by 0.03 eV on average (2% of the mean value), and by over 0.1 eV in 4 of 32, and the other direction's by 0.02 eV on average (1% of the mean value), and by over 0.1 eV in 3 of 32. In tests, mostly of metals' grain boundaries, a new search in a cell of about twice the area changed the easiest direction's value by 0.15 eV on average (8% of the mean value), and by over 0.1 eV in 7 of 12, and the other direction's by 0.13 eV on average (6% of the mean value), and by over 0.1 eV in 3 of 11. One ordered boundary or interface at 0 K isn't a real one, which is more disordered and has many routes.", "lab_check": "This sort missed its lab check, of activation energies along wires' interfaces. Differences between liners or caps were off by 0.39 eV, or 128% of their measured size. Real liners and caps are often amorphous, and ours are crystals.", "clean_interface": {"method": "r²SCAN", "surface_cells_of_wire_and_partner": [4, 3], "angle_between_their_shortest_lattice_vectors_deg": 30.0, "wire_strain_percent": 0, "partner_principal_strains_percent": [1.9, 1.9], "wire_thickness_A": 13.2, "partner_thickness_A": 10.3, "wire_atoms_in_a_full_layer": 12, "wire_atoms_added_at_the_interface": 0, "wires_outer_layers": [{"atoms": 12, "spacing_from_the_partners_first_layer_A": 2.29}], "pairs_across_the_interface": {"Ir-C": {"shortest_A": 2.82}, "Ir-Si": {"shortest_A": 2.41, "within_3.02_A": {"pairs_per_nm2": 23.4, "mean_A": 2.69}}}, "work_of_separation_J_m2": 4.42, "work_of_parting_one_layer_within_the_wire_J_m2": 4.22, "found_by": "learned potentials' searches over translations and the number of the wire's atoms, with the lowest forms relaxed in r²SCAN. The orientation and termination were chosen, and the interface was kept sharp."}, "in_the_perfect_crystal": [{"defect": "Al on a site", "searched": {"PET-MAD": {"starts": 5, "forms": 1}, "r²SCAN": {"forms": 1}}, "forms": [{"form": "A", "Al": {"neighbours_A": {"Ir": [2.71, 2.71, 2.71, 2.71, 2.71, 2.71, 2.71, 2.71, 2.71, 2.71, 2.71, 2.71]}, "next_atom_beyond_those_A": 3.83, "Voronoi_volume_A3": 14.1, "from_the_nearest_Ir_site_A": 0.0, "Bader_charge_e": 2.32}, "over_the_lowest_form_eV": {"r²SCAN": 0.0}}], "lowest_form_over_the_lowest_state_of_Al_here_eV": {"r²SCAN": 0.0, "PBEsol": 0.0, "RPBE": 0.0}}, {"defect": "Al in place of Ir, with one Ir vacancy", "searched": {"PET-MAD": {"starts": 20, "forms": 4, "paths": 6}, "r²SCAN": {"forms": 3, "paths": 2}}, "forms": [{"form": "A", "Al": {"neighbours_A": {"Ir": [2.69, 2.69, 2.69, 2.69, 2.71, 2.71, 2.71, 2.73, 2.73, 2.73, 2.73, 2.78]}, "next_atom_beyond_those_A": 3.79, "Voronoi_volume_A3": 14.2, "from_the_nearest_Ir_site_A": 0.05, "Bader_charge_e": 2.32}, "emptiest_Ir_site_before_it_was_emptied": {"neighbours_A": {"Ir": [2.72, 2.72, 2.72, 2.72, 2.72, 2.72, 2.72, 2.72, 2.72, 2.72, 2.72, 2.72]}, "next_atom_beyond_those_A": 3.84, "Voronoi_volume_A3": 14.2}, "nearest_atom_to_that_site_now_A": 2.67, "Al_to_that_A": 5.38, "over_the_lowest_form_eV": {"r²SCAN": 0.0}}, {"form": "B", "Al": {"neighbours_A": {"Ir": [2.65, 2.65, 2.65, 2.65, 2.69, 2.7, 2.77, 2.77, 2.77, 2.77, 2.81]}, "next_atom_beyond_those_A": 3.72, "Voronoi_volume_A3": 15.4, "from_the_nearest_Ir_site_A": 0.12, "Bader_charge_e": 2.27}, "emptiest_Ir_site_before_it_was_emptied": {"neighbours_A": {"Ir": [2.72, 2.72, 2.72, 2.72, 2.72, 2.72, 2.72, 2.72, 2.72, 2.72, 2.72, 2.72]}, "next_atom_beyond_those_A": 3.84, "Voronoi_volume_A3": 14.2}, "nearest_atom_to_that_site_now_A": 2.6, "Al_to_that_A": 2.6, "over_the_lowest_form_eV": {"r²SCAN": 0.11}}], "lowest_form_over_the_lowest_state_of_Al_here_eV": {"r²SCAN": 1.61, "PBEsol": 1.85, "RPBE": 1.52}, "main_hops": [{"hop": 1, "between_forms": ["B", "B"], "atoms_that_move_A": [["Al", 2.48]], "Al_at_the_top": {"neighbours_A": {"Ir": [2.42, 2.42, 2.42, 2.42]}, "next_atom_beyond_those_A": 2.98, "Voronoi_volume_A3": 17.5, "Bader_charge_e": 2.24}, "top_over_its_two_ends_eV": {"r²SCAN": [0.69, 0.69]}, "top_over_the_lowest_form_eV": {"r²SCAN": 0.81}}, {"hop": 2, "between_forms": ["B", "B"], "atoms_that_move_A": [["Ir", 2.68]], "Ir_at_the_top": {"neighbours_A": {"Al": [2.41], "Ir": [2.46, 2.5, 2.58, 2.8, 2.8, 3.06, 3.07]}, "next_atom_beyond_those_A": 3.48, "Voronoi_volume_A3": 17.8, "Bader_charge_e": -0.36}, "top_over_its_two_ends_eV": {"r²SCAN": [2.39, 2.39]}, "top_over_the_lowest_form_eV": {"r²SCAN": 2.5}}], "lowest_route_in_any_direction": {"hops_in_a_repeat": 4, "repeat_A": 2.72, "highest_hop": 2, "migration_barrier_eV": {"r²SCAN": 2.5, "PBEsol": 2.6, "RPBE": 2.33}}}, {"defect": "Al as an interstitial, or on a site beside an interstitial Ir atom", "not_calculated": "The learned potential put this defect's forms, and any routes that it found, over 1 eV above another's."}], "at_the_interface": [{"defect": "Al on a site", "searched": {"PET-MAD": {"starts": 20, "forms": 4}, "r²SCAN": {"forms": 2}}, "forms": [{"form": "A", "Al": {"height_A": -1.17, "neighbours_A": {"Ir": [2.59, 2.59, 2.59, 2.7, 2.7, 2.7, 2.8, 2.8, 2.8], "C": [2.87], "Si": [3.0, 3.0, 3.01]}, "next_atom_beyond_those_A": 3.82, "Voronoi_volume_A3": 14.8, "from_the_nearest_Ir_site_A": 0.02, "Bader_charge_e": 2.25}, "over_the_lowest_form_eV": {"r²SCAN": 0.0}}], "lowest_form_over_the_lowest_state_of_Al_here_eV": {"r²SCAN": 0.0, "PBEsol": 0.0, "RPBE": 0.0}}, {"defect": "Al in place of Ir, with one Ir vacancy", "searched": {"PET-MAD": {"starts": 96, "forms": 65, "paths": 221}, "r²SCAN": {"forms": 8, "paths": 6, "further_tops_looked_at": 6}}, "forms": [{"form": "A", "Al": {"height_A": -1.16, "neighbours_A": {"Ir": [2.57, 2.57, 2.57, 2.7, 2.71, 2.71, 2.82, 2.82, 2.82], "C": [2.85], "Si": [3.0, 3.0, 3.0]}, "next_atom_beyond_those_A": 3.82, "Voronoi_volume_A3": 14.7, "from_the_nearest_Ir_site_A": 0.01, "Bader_charge_e": 2.26}, "emptiest_Ir_site_before_it_was_emptied": {"height_A": -1.15, "neighbours_A": {"Ir": [2.67, 2.67, 2.67, 2.7, 2.7, 2.7, 2.77, 2.77, 2.77], "C": [2.82], "Si": [2.97, 2.97, 2.97]}, "next_atom_beyond_those_A": 3.84, "Voronoi_volume_A3": 14.8}, "nearest_atom_to_that_site_now_A": 2.63, "Al_to_that_A": 5.44, "over_the_lowest_form_eV": {"r²SCAN": 0.0}}, {"form": "B", "Al": {"height_A": -1.16, "neighbours_A": {"Ir": [2.59, 2.59, 2.59, 2.71, 2.71, 2.71, 2.86, 2.86, 2.86], "C": [2.85], "Si": [3.0, 3.0, 3.0]}, "next_atom_beyond_those_A": 3.82, "Voronoi_volume_A3": 15.0, "from_the_nearest_Ir_site_A": 0.01, "Bader_charge_e": 2.24}, "emptiest_Ir_site_before_it_was_emptied": {"height_A": -1.15, "neighbours_A": {"Ir": [2.67, 2.67, 2.67, 2.7, 2.7, 2.7, 2.77, 2.77, 2.77], "C": [2.82], "Si": [2.97, 2.97, 2.97]}, "next_atom_beyond_those_A": 3.84, "Voronoi_volume_A3": 14.8}, "nearest_atom_to_that_site_now_A": 2.57, "Al_to_that_A": 5.44, "over_the_lowest_form_eV": {"r²SCAN": 0.02}}, {"form": "C", "Al": {"height_A": -1.26, "neighbours_A": {"Ir": [2.56, 2.58, 2.58, 2.59, 2.62, 2.69, 2.9, 2.91], "Si": [2.8]}, "next_atom_beyond_those_A": 3.23, "Voronoi_volume_A3": 16.3, "from_the_nearest_Ir_site_A": 0.31, "Bader_charge_e": 2.14}, "emptiest_Ir_site_before_it_was_emptied": {"height_A": -1.15, "neighbours_A": {"Ir": [2.67, 2.67, 2.67, 2.7, 2.7, 2.7, 2.77, 2.77, 2.77], "C": [2.82], "Si": [2.97, 2.97, 2.97]}, "next_atom_beyond_those_A": 3.84, "Voronoi_volume_A3": 14.8}, "nearest_atom_to_that_site_now_A": 2.49, "Al_to_that_A": 2.49, "over_the_lowest_form_eV": {"r²SCAN": 0.66}}, {"form": "D", "Al": {"height_A": -1.3, "neighbours_A": {"Ir": [2.49, 2.5, 2.56, 2.58, 2.6, 2.65, 2.84, 2.87], "Si": [2.75]}, "next_atom_beyond_those_A": 3.28, "Voronoi_volume_A3": 15.4, "from_the_nearest_Ir_site_A": 0.22, "Bader_charge_e": 2.2}, "emptiest_Ir_site_before_it_was_emptied": {"height_A": -1.14, "neighbours_A": {"Si": [2.41], "Ir": [2.67, 2.69, 2.72, 2.72, 2.72, 2.72, 2.73, 2.74, 2.77]}, "next_atom_beyond_those_A": 3.35, "Voronoi_volume_A3": 14.8}, "nearest_atom_to_that_site_now_A": 2.3, "Al_to_that_A": 2.62, "over_the_lowest_form_eV": {"r²SCAN": 1.28}}, {"form": "E", "Al": {"height_A": -1.31, "neighbours_A": {"Ir": [2.52, 2.57, 2.58, 2.6, 2.68, 2.69, 2.73, 2.82], "Si": [2.72]}, "next_atom_beyond_those_A": 3.34, "Voronoi_volume_A3": 15.8, "from_the_nearest_Ir_site_A": 0.21, "Bader_charge_e": 2.16}, "emptiest_Ir_site_before_it_was_emptied": {"height_A": -1.14, "neighbours_A": {"Si": [2.41], "Ir": [2.67, 2.69, 2.72, 2.72, 2.72, 2.72, 2.73, 2.74, 2.77]}, "next_atom_beyond_those_A": 3.35, "Voronoi_volume_A3": 14.8}, "nearest_atom_to_that_site_now_A": 2.41, "Al_to_that_A": 2.82, "over_the_lowest_form_eV": {"r²SCAN": 1.41}}], "lowest_form_over_the_lowest_state_of_Al_here_eV": {"r²SCAN": 1.21, "PBEsol": 1.45, "RPBE": 1.12}, "main_hops": [{"hop": 1, "between_forms": ["D", "E"], "atoms_that_move_A": [["Al", 2.71]], "Al_at_the_top": {"height_A": -1.27, "neighbours_A": {"Ir": [2.33, 2.38, 2.39]}, "next_atom_beyond_those_A": 2.72, "Voronoi_volume_A3": 17.6, "Bader_charge_e": 2.16}, "top_over_its_two_ends_eV": {"r²SCAN": [0.75, 0.63]}, "top_over_the_lowest_form_eV": {"r²SCAN": 2.03}}, {"hop": 2, "between_forms": ["D", "E"], "atoms_that_move_A": [["Ir", 2.79]], "Ir_at_the_top": {"height_A": -0.76, "neighbours_A": {"Si": [2.31, 2.79, 2.98], "Al": [2.5], "C": [2.51], "Ir": [2.64, 2.67, 2.92, 3.05]}, "next_atom_beyond_those_A": 3.39, "Voronoi_volume_A3": 17.2, "Bader_charge_e": -0.85}, "top_over_its_two_ends_eV": {"r²SCAN": [1.36, 1.24]}, "top_over_the_lowest_form_eV": {"r²SCAN": 2.64}}, {"hop": 3, "between_forms": ["C", "D"], "atoms_that_move_A": [["Ir", 2.24]], "Ir_at_the_top": {"height_A": -1.17, "neighbours_A": {"Si": [2.35], "Al": [2.48], "Ir": [2.48, 2.52, 2.85, 2.9]}, "next_atom_beyond_those_A": 3.29, "Voronoi_volume_A3": 18.4, "Bader_charge_e": -0.98}, "top_over_its_two_ends_eV": {"r²SCAN": [2.08, 1.45]}, "top_over_the_lowest_form_eV": {"r²SCAN": 2.74}}], "lowest_route_along_[-101]": {"hops_in_a_repeat": 8, "repeat_A": {"[-101]": 5.44, "[1-21]": 0.0}, "highest_hop": 3, "migration_barrier_eV": {"r²SCAN": 2.74, "PBEsol": 2.89, "RPBE": 2.56}}, "lowest_route_along_[1-21]": {"hops_in_a_repeat": 8, "repeat_A": {"[-101]": 2.72, "[1-21]": 4.71}, "highest_hop": 3, "migration_barrier_eV": {"r²SCAN": 2.74, "PBEsol": 2.89, "RPBE": 2.56}}}, {"defect": "Al as an interstitial, or on a site beside an interstitial Ir atom", "not_calculated": "The learned potential put this defect's forms, and any routes that it found, over 1 eV above another's."}], "result": {"in the perfect crystal": {"carried_in_r²SCAN_by": "Al in place of Ir, with one Ir vacancy", "activation_energy_eV": {"r²SCAN": 4.11, "PBEsol": 4.45, "RPBE": 3.85}}, "along [-101]": {"carried_in_r²SCAN_by": "Al in place of Ir, with one Ir vacancy", "activation_energy_eV": {"r²SCAN": 3.94, "PBEsol": 4.34, "RPBE": 3.68}}, "along [1-21]": {"carried_in_r²SCAN_by": "Al in place of Ir, with one Ir vacancy", "activation_energy_eV": {"r²SCAN": 3.94, "PBEsol": 4.34, "RPBE": 3.68}}, "segregation_energy_eV_negative_if_bound": {"r²SCAN": -0.3, "PBEsol": -0.29, "RPBE": -0.28}, "easiest_top_over_the_lowest_state_in_the_perfect_crystal_eV": {"r²SCAN": 3.64, "PBEsol": 4.06, "RPBE": 3.4}, "easiest_direction_less_the_perfect_crystal_eV": {"r²SCAN": -0.16, "PBEsol": -0.1, "RPBE": -0.17}, "agreement": "The methods agree on the sign. In r²SCAN, PBEsol and RPBE the activation energy is lower along the interface. They span 0.07 eV, or 41% of the largest.", "with_the_segregation_energy_counted": {"about": "That difference plus the segregation energy is the change in the activation energy of the flux of Al, while it's dilute and in equilibrium with the perfect crystal. A strongly bound one soon fills its sites, and then gains less.", "easiest_direction_less_the_perfect_crystal_eV": {"r²SCAN": -0.46, "PBEsol": -0.39, "RPBE": -0.45}, "agreement": "The methods agree on the sign. In r²SCAN, PBEsol and RPBE that flux has a lower activation energy along the interface. They span 0.07 eV, or 15% of the largest."}, "log10_rates": {"about": "The common logarithm of (kT/h) exp(−E/kT), per second, with that activation energy as E. The prefactor is assumed, and entropies and correlation are left out, so it may be off by a few powers of ten.", "at_100_C": {"easiest direction": {"r²SCAN": -40.3, "PBEsol": -45.7, "RPBE": -36.8, "spread": 8.9}, "perfect crystal": {"r²SCAN": -42.6, "PBEsol": -47.2, "RPBE": -39.1, "spread": 8.1}}, "at_400_C": {"easiest direction": {"r²SCAN": -16.4, "PBEsol": -19.3, "RPBE": -14.4, "spread": 4.9}, "perfect crystal": {"r²SCAN": -17.6, "PBEsol": -20.2, "RPBE": -15.7, "spread": 4.5}}}}, "structures": {"of": "Al in place of Ir, with one Ir vacancy, at the interface, relaxed in r²SCAN", "cell_A": [[8.1561, 4.7089, 0.0], [-8.1561, 4.7089, 0.0], [0.0, 0.0, 23.4848]], "interface_at_z_A": 11.74, "symbols": "Si Si Si C C C Si Si Si C C C Si Si Si C C C Ir Ir Ir Ir Ir Ir Ir Ir Ir Ir Ir Ir Si Si Si C C C Si Si Si C C C Si Si Si C C C Si Si Si C C C Si Si Si C C C Si Si Si C C C Si Si Si C C C Si Si Si C C C Si Si Si C C C Ir Ir Ir Ir Ir Ir Ir Ir Ir Ir Ir Ir Ir Ir Ir Ir Ir Ir Ir Ir Ir Ir Ir Ir Ir Ir Ir Ir Ir Ir Ir Ir Ir Ir Ir Ir Ir Ir Ir Ir Ir Ir Ir Ir Ir Ir Ir Ir Ir Ir Ir Ir Ir Ir Ir Ir Ir Ir Al", "lowest_form_A": [[2.73, 1.57, 20.45], [-2.7, 4.69, 20.45], [-0.01, 3.13, 20.45], [-1.8, 3.13, 20.97], [0.91, 1.56, 21.09], [0.91, 4.7, 21.06], [0.01, 6.28, 20.45], [-5.42, 9.4, 20.45], [-2.72, 7.84, 20.45], [-4.52, 7.84, 20.97], [-1.8, 6.27, 21.09], [-1.8, 9.41, 21.06], [5.45, 6.28, 20.45], [0.02, 9.4, 20.45], [2.71, 7.84, 20.45], [0.91, 7.84, 20.97], [3.63, 6.27, 21.09], [3.63, 9.41, 21.06], [0.9, 3.14, 23.01], [2.29, 0.78, 23.01], [4.99, 0.76, 23.01], [-1.8, 3.13, 23.06], [-1.82, 7.85, 23.01], [-0.43, 5.49, 23.01], [2.27, 5.46, 23.01], [-4.52, 7.84, 23.06], [3.62, 7.85, 23.01], [5.01, 5.49, 23.01], [7.7, 5.46, 23.01], [0.91, 7.84, 23.06], [2.8, 1.56, 12.91], [2.68, 4.63, 12.9], [-0.03, 3.2, 12.91], [-1.81, 3.14, 13.59], [0.91, 1.56, 13.43], [0.91, 4.71, 13.6], [0.91, 4.7, 15.45], [-1.81, 3.13, 15.45], [0.91, 1.56, 15.39], [-0.89, 1.56, 16.05], [-0.91, 4.71, 16.05], [1.82, 3.12, 16.05], [1.82, 3.12, 17.94], [-0.89, 1.56, 17.94], [-0.9, 4.7, 17.93], [-2.72, 4.71, 18.55], [0.02, 3.13, 18.56], [2.72, 1.55, 18.56], [0.06, 6.27, 12.86], [-0.03, 9.34, 12.91], [-2.73, 7.88, 12.86], [-4.52, 7.84, 13.59], [-1.8, 6.27, 13.42], [-1.81, 9.4, 13.6], [-1.8, 9.4, 15.45], [-4.52, 7.84, 15.45], [-1.8, 6.27, 15.37], [-3.61, 6.27, 16.05], [-3.62, 9.41, 16.05], [-0.9, 7.83, 16.05], [-0.9, 7.83, 17.93], [-3.61, 6.27, 17.93], [-3.62, 9.41, 17.94], [-5.44, 9.41, 18.56], [-2.7, 7.84, 18.56], [0.0, 6.26, 18.56], [5.53, 6.27, 12.9], [5.42, 9.37, 12.86], [2.69, 7.91, 12.9], [0.91, 7.83, 13.59], [3.63, 6.27, 13.41], [3.64, 9.41, 13.6], [3.64, 9.41, 15.45], [0.91, 7.84, 15.45], [3.63, 6.27, 15.4], [1.83, 6.27, 16.05], [1.81, 9.41, 16.05], [4.54, 7.83, 16.05], [4.54, 7.83, 17.94], [1.83, 6.27, 17.94], [1.82, 9.41, 17.94], [0.0, 9.41, 18.56], [2.74, 7.84, 18.56], [5.44, 6.26, 18.56], [2.26, 2.33, 1.75], [0.91, 4.7, 1.68], [-1.81, 4.71, 1.75], [-0.43, 2.34, 1.75], [3.64, 1.55, 3.94], [2.27, 3.91, 3.95], [-0.44, 3.92, 3.93], [0.91, 1.56, 3.97], [4.99, 0.79, 6.17], [-1.81, 3.14, 6.18], [0.92, 3.13, 6.16], [2.28, 0.77, 6.16], [-1.8, 4.72, 8.42], [-0.45, 2.34, 8.37], [2.27, 2.35, 8.37], [0.89, 4.71, 8.4], [-0.36, 3.79, 10.6], [3.49, 1.55, 10.6], [2.32, 4.0, 10.59], [-0.45, 7.04, 1.74], [-1.81, 9.4, 1.68], [-4.53, 9.42, 1.75], [-3.15, 7.05, 1.75], [0.92, 6.27, 3.95], [-0.45, 8.62, 3.94], [-3.17, 8.62, 3.95], [-1.81, 6.27, 3.98], [2.27, 5.49, 6.16], [-4.51, 7.84, 6.18], [-1.79, 7.84, 6.17], [-0.45, 5.47, 6.17], [-4.51, 9.41, 8.38], [-3.15, 7.04, 8.43], [-0.46, 7.05, 8.42], [-1.8, 9.38, 8.4], [-3.12, 8.55, 10.58], [0.82, 6.27, 10.58], [-0.38, 8.76, 10.6], [4.99, 7.04, 1.74], [3.63, 9.4, 1.68], [0.91, 9.42, 1.75], [2.28, 7.05, 1.75], [6.35, 6.27, 3.95], [4.99, 8.62, 3.95], [2.27, 8.62, 3.95], [3.63, 6.27, 3.97], [7.71, 5.49, 6.16], [0.92, 7.83, 6.18], [3.64, 7.84, 6.16], [4.99, 5.48, 6.16], [0.92, 9.41, 8.37], [2.27, 7.04, 8.38], [4.99, 7.06, 8.38], [3.65, 9.43, 8.4], [2.33, 8.54, 10.59], [3.63, 6.27, 10.61], [6.25, 6.27, 10.59], [5.04, 8.7, 10.58], [0.92, 1.56, 10.58]], "top_of_the_easiest_route_A": [[2.73, 1.57, 20.45], [-2.7, 4.69, 20.45], [-0.01, 3.13, 20.45], [-1.8, 3.13, 20.97], [0.91, 1.56, 21.09], [0.91, 4.7, 21.06], [0.01, 6.28, 20.45], [-5.42, 9.4, 20.45], [-2.72, 7.84, 20.45], [-4.52, 7.84, 20.97], [-1.8, 6.27, 21.09], [-1.8, 9.41, 21.06], [5.45, 6.28, 20.45], [0.02, 9.4, 20.45], [2.71, 7.84, 20.45], [0.91, 7.84, 20.97], [3.63, 6.27, 21.09], [3.63, 9.41, 21.06], [0.9, 3.14, 23.01], [2.29, 0.78, 23.01], [4.99, 0.76, 23.01], [-1.8, 3.13, 23.06], [-1.82, 7.85, 23.01], [-0.43, 5.49, 23.01], [2.27, 5.46, 23.01], [-4.52, 7.84, 23.06], [3.62, 7.85, 23.01], [5.01, 5.49, 23.01], [7.7, 5.46, 23.01], [0.91, 7.84, 23.06], [2.84, 1.54, 12.93], [2.71, 4.61, 12.88], [0.04, 3.09, 13.02], [-1.77, 3.13, 13.55], [0.98, 1.48, 13.48], [0.92, 4.67, 13.57], [0.92, 4.69, 15.45], [-1.79, 3.13, 15.44], [0.94, 1.54, 15.44], [-0.87, 1.56, 16.05], [-0.89, 4.7, 16.05], [1.83, 3.11, 16.05], [1.83, 3.12, 17.94], [-0.88, 1.56, 17.94], [-0.89, 4.7, 17.94], [-2.71, 4.7, 18.55], [0.03, 3.13, 18.56], [2.73, 1.55, 18.56], [0.07, 6.27, 12.88], [-0.01, 9.31, 12.9], [-2.71, 7.89, 12.88], [-4.5, 7.83, 13.6], [-1.76, 6.3, 13.5], [-1.78, 9.41, 13.6], [-1.79, 9.4, 15.46], [-4.5, 7.83, 15.45], [-1.78, 6.28, 15.41], [-3.59, 6.26, 16.06], [-3.61, 9.41, 16.05], [-0.88, 7.84, 16.07], [-0.89, 7.83, 17.94], [-3.6, 6.27, 17.94], [-3.61, 9.41, 17.94], [-5.43, 9.41, 18.55], [-2.69, 7.84, 18.56], [0.01, 6.26, 18.55], [5.53, 6.25, 12.87], [5.49, 9.41, 12.89], [2.72, 7.89, 12.88], [0.94, 7.81, 13.6], [3.65, 6.25, 13.42], [3.7, 9.38, 13.58], [3.67, 9.4, 15.45], [0.93, 7.83, 15.45], [3.65, 6.26, 15.39], [1.84, 6.26, 16.04], [1.84, 9.4, 16.06], [4.56, 7.82, 16.04], [4.55, 7.83, 17.94], [1.84, 6.26, 17.94], [1.83, 9.4, 17.95], [0.01, 9.42, 18.56], [2.75, 7.83, 18.55], [5.45, 6.26, 18.55], [2.26, 2.34, 1.74], [0.91, 4.7, 1.68], [-1.82, 4.71, 1.74], [-0.44, 2.34, 1.75], [3.62, 1.56, 3.93], [2.26, 3.91, 3.94], [-0.45, 3.92, 3.93], [0.91, 1.56, 3.98], [4.96, 0.79, 6.14], [-1.82, 3.11, 6.17], [0.89, 3.14, 6.15], [2.26, 0.77, 6.17], [-1.78, 4.68, 8.27], [-0.45, 2.33, 8.46], [2.2, 2.38, 8.35], [0.89, 4.74, 8.36], [0.6, 1.91, 11.01], [3.28, 1.62, 10.63], [2.3, 4.0, 10.58], [-0.46, 7.05, 1.75], [-1.81, 9.41, 1.68], [-4.54, 9.42, 1.75], [-3.16, 7.05, 1.74], [0.9, 6.28, 3.94], [-0.47, 8.63, 3.94], [-3.18, 8.63, 3.95], [-1.82, 6.28, 3.96], [2.26, 5.5, 6.14], [-4.55, 7.84, 6.2], [-1.82, 7.84, 6.18], [-0.46, 5.49, 6.14], [-4.53, 9.41, 8.38], [-3.17, 7.02, 8.43], [-0.47, 7.07, 8.38], [-1.82, 9.38, 8.38], [-3.14, 8.54, 10.6], [0.73, 6.3, 10.58], [-0.4, 8.78, 10.59], [4.98, 7.04, 1.74], [3.63, 9.41, 1.68], [0.9, 9.42, 1.74], [2.28, 7.05, 1.74], [6.34, 6.27, 3.93], [4.97, 8.62, 3.93], [2.25, 8.63, 3.94], [3.62, 6.28, 3.97], [7.68, 5.49, 6.15], [0.9, 7.85, 6.19], [3.62, 7.85, 6.16], [4.98, 5.49, 6.17], [0.91, 9.43, 8.37], [2.26, 7.06, 8.39], [4.95, 7.07, 8.39], [3.64, 9.43, 8.42], [2.29, 8.57, 10.6], [3.54, 6.28, 10.57], [6.16, 6.26, 10.56], [5.46, 9.84, 10.57], [-0.47, 4.04, 10.45]]}, "run_times": ["search for forms and paths on the learned potential PET-MAD, 13 runs (107 to 144 atoms): 2 to 2,047 s each on 8 vCPUs (AMD EPYC, Intel Xeon).", "search for forms and paths on the learned potential PET-MAD, 2 runs (143 to 145 atoms): 1,775 to 7,205 s each on 16 vCPUs (AMD EPYC).", "force constants on the learned potential PET-MAD, from which DFT's optimiser starts, 6 runs (143 to 144 atoms): 67 to 153 s each on 8 vCPUs (AMD EPYC, Intel Xeon).", "r²SCAN relaxations of forms, paths and saddles in the DFT code, 9 runs (143 to 144 atoms): 16 to 153 s each on one H100.", "r²SCAN single point, with a search for lower electronic states, in the DFT code, 10 runs (108 to 144 atoms): 45 to 58 s each on one H100.", "PBEsol stresses of the perfect crystal, for its lattice, in the DFT code (1 atoms): 5 s on 16 vCPUs (AMD EPYC).", "PBEsol single point, with a search for lower electronic states, in the DFT code, 7 runs (107 to 144 atoms): 19 to 27 s each on one H100.", "RPBE stresses of the perfect crystal, for its lattice, in the DFT code (1 atoms): 5 s on 16 vCPUs (AMD EPYC).", "RPBE single point, with a search for lower electronic states, in the DFT code, 7 runs (107 to 144 atoms): 22 to 31 s each on one H100.", "r²SCAN single point, with a search for lower electronic states, in the DFT code, 2 runs (108 to 144 atoms): 42 to 49 s each on one H200.", "PBEsol single point, with a search for lower electronic states, in the DFT code, 2 runs (108 to 144 atoms): 110 to 323 s each on 16 vCPUs (AMD EPYC).", "RPBE single point, with a search for lower electronic states, in the DFT code, 2 runs (108 to 144 atoms): 113 to 300 s each on 16 vCPUs (AMD EPYC).", "r²SCAN relaxations of forms, paths and saddles in the DFT code, 5 runs (107 to 108 atoms): 408 to 703 s each on 8 vCPUs (AMD EPYC 9755).", "r²SCAN single point, with a search for lower electronic states, in the DFT code, 4 runs (107 atoms): 439 to 710 s each on 16 vCPUs (AMD EPYC, AMD EPYC 9755, Intel Xeon, Intel Xeon 6975P-C)."]}